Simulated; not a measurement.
{"formula": "BaRu2C2", "space_group": "Fddd", "property": "orbital make-up of the electronic states", "method": {"name": "r²SCAN, with Löwdin's projections of the states", "program": "our DFT code", "known_error": "In our tests on 61 crystals, our DFT code and VASP agreed within 0.05 eV on a centre and 1 point on a share nine times in ten, but another choice of orbitals often changes a share by 10 to 60% of itself, and typically moves a centre by 0.1 eV, or by 0.3 for an early metal's d and 0.7 for a metal's p."}, "notes": ["Our DFT code projects the states on free atoms' orbitals, made orthogonal by Löwdin's method, and our own script averages over energy, so counts and shares are approximate.", "A shell's centre is the mean energy of the middle 80% of its filled states, over all its element's atoms, and its marks are the means around their 10% and 90% points. Its count includes its share of the bonds, so a formally empty shell has one too.", "Energies are from the Fermi level, and states are counted down to −12 eV, or −17 for Ba 5p and C 2p. A shell may have gaps between its marks, so its centre is a mean and needn't be a level. Weight in a distant band can pull a mark far out, and the centre too.", "Densities of states are of both spins, and are converged to about 5%, except beside narrow peaks and in dips. Those at the Fermi level are averaged over about 0.1 eV, so beside a steep edge they take in its tail.", "The rest of the states lies in shells that aren't named, such as most elements' outer s, or in no orbital, as between the atoms. Most metals' empty p shells aren't projected on, so their neighbours' counts and shares take in part of that weight.", "The empty d shell of Ba is projected on for the shares, and not for the counts.", "The d shell of Ba is wide enough to take in part of the neighbours' states, so its weight at the Fermi level can be too high.", "These states are calculated without spin–orbit coupling, which would split Ba 5p."], "structure": {"origin_choice": 2, "cell": {"a": 6.244, "b": 9.27, "c": 10.231}, "sites": [["Ba", "8a", 0.125, 0.125, 0.125], ["Ru", "16g", 0.125, 0.125, 0.4922], ["C", "16f", 0.125, 0.4548, 0.125]], "relaxed_in": "r²SCAN", "starting_structure": "a guess, made by putting other elements into a structure that a learned potential had relaxed, and scaling its cell"}, "values": {"filled_shells": {"Ba 5p": {"electrons_per_atom": 5.9, "centre_eV": -13.33, "lower_mark_eV": -14.2, "upper_mark_eV": -10.5}, "Ru 4d": {"electrons_per_atom": 7.2, "centre_eV": -3.24, "lower_mark_eV": -6.9, "upper_mark_eV": -1.1}, "C 2p": {"electrons_per_atom": 3.2, "centre_eV": -4.56, "lower_mark_eV": -6.3, "upper_mark_eV": -2.0}}, "states_at_the_fermi_level_per_eV_per_atom": 0.22, "mean_states_per_eV_per_atom_in_ranges_from_the_fermi_level": {"−1.5 to 0 eV": 0.52, "−0.3 to 0 eV": 0.24, "0 to 0.3 eV": 0.23, "0 to 1.5 eV": 0.4}, "shares_at_the_fermi_level_percent": {"Ru 4d": 56, "C 2p": 21, "Ba 5d": 15, "the rest": 8}, "states_at_the_fermi_level_per_eV_per_atom_of_its_element": {"Ba 5d": 0.17, "Ru 4d": 0.31, "C 2p": 0.12}}, "ground_state": {"method": "r²SCAN", "program": "our DFT code", "energy_above_hull_meV_per_atom": 121, "magnetic_order": "none"}, "notes_on_the_results": {"notes": ["Within 1.5 eV of the Fermi level the density of states, per eV and atom and averaged over about 0.1 eV, is highest (1.09) at −1.45 eV. It stays above half of that from −2.43 to −0.83 eV, which reaches beyond those 1.5 eV. Within 1.5 eV of the Fermi level it is lowest (0.21) at +0.10 eV."]}, "run_times": {"this_property": ["Our DFT code, r²SCAN single point with density of states, 2 runs (10 atoms, 8×8×8 k-mesh, 14×14×14 k-mesh for the density of states): 24 to 25 s each on 16 vCPUs (AMD EPYC).", "Of these, the runs added for the analysis of the shells (methods run: r²SCAN) used 6.4 vCPU-minutes.", "Of these, the runs added for the analysis of the Fermi level (methods run: r²SCAN) used 6.7 vCPU-minutes.", "A calculation may also rest on runs that weren't added for it."]}}